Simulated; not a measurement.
{"formula": "K2Li2SiO4", "space_group": "P-1", "property": "effective masses", "method": {"name": "r²SCAN without spin–orbit coupling or phonons, as the bare bands' conductivity masses, averaged over each edge's carriers at 300 K", "program": "The DFT code and BoltzTraP2 26.3.1", "known_error": "We have no test on bands as narrow as its holes', whose masses depend strongly on the functional, and whose real carriers often hop as small polarons, while in our tests the electrons' masses of 12 semiconductors were 8% off HSE06's."}, "notes": ["A carrier's mass is the harmonic mean over directions.", "The distance to the next band is the least at one k-point, among the states within 0.1 eV of the edge.", "Values are capped at 50 mₑ. A heavier mass is only rough, and the interpolation's noise can make it far too light.", "Coordinates of k are in the reciprocal axes of the conventional cell.", "The remaining notes are on the crystal's structure and ground state.", "The gap in r²SCAN is typically 20 to 30% too narrow, by our tests."], "structure": {"cell": {"a": 5.371, "b": 5.559, "c": 8.338, "alpha": 83.03, "beta": 73.35, "gamma": 83.74}, "sites": [["K", "2i", 0.023, 0.1508, 0.2596], ["K", "2i", 0.2884, 0.7267, 0.0243], ["Li", "2i", 0.1962, 0.5955, 0.419], ["Li", "2i", 0.4254, 0.1873, 0.4378], ["Si", "2i", 0.351, 0.3104, 0.7312], ["O", "2i", 0.1337, 0.3587, 0.622], ["O", "2i", 0.2267, 0.1999, 0.9222], ["O", "2i", 0.4092, 0.8709, 0.3784], ["O", "2i", 0.4904, 0.5602, 0.729]], "relaxed_in": "r²SCAN", "starting_structure": "a guess, made by putting other elements into another crystal's structure, and relaxing or resizing it with learned potentials"}, "values": {"electron_mass_mₑ": 0.51, "electron_masses_by_direction_mₑ": {"at 23° from [011]": 0.49, "at 16° from the normal to the bc plane": 0.52, "at 14° from [01−1]": 0.54}, "electron_density_of_states_mass_mₑ": 0.51, "effective_density_of_conduction_states_at_300_K_per_cm3": 9.1e+18, "conduction_bottom_at": "Γ", "distance_to_the_next_conduction_band_eV": 2.0, "hole_mass_mₑ": 4.4, "hole_masses_by_direction_mₑ": {"at 5° from [11−1]": 1.9, "at 21° from [101]": 6.6, "at 25° from [1−1−1]": "over 50"}, "hole_density_of_states_mass_mₑ": 7.5, "effective_density_of_valence_states_at_300_K_per_cm3": 5.1e+20, "valence_top_at": "zone-boundary point k = (0, 0.5, 0)", "distance_to_the_next_valence_band_eV": 0.04}, "ground_state": {"method": "r²SCAN", "program": "dft", "energy_above_hull_meV_per_atom": 0, "magnetic_order": "none"}, "notes_on_the_results": {"notes": ["Holes, whose edge lies at the zone-boundary point k = (0, 0.5, 0): 1.95 mₑ at 5° from [11−1], 6.64 at 21° from [101] and 67 at 25° from [1−1−1], with a harmonic mean of 4.43. Their density-of-states mass, with all bands and valleys, is 7.45 mₑ. At the edge's own wavevector, the next band lies 0.23 eV lower. Among the states within 0.1 eV of the edge, that vertical distance falls to about 0.04 eV."]}, "run_times": {"this_property": ["r²SCAN single point with band energies, 5 runs (18 atoms, 40 k-points): from 7 s (bands at 122 k-points) to 15 s (bands at 320 k-points) on 16 vCPUs (AMD EPYC), summing to 50 s.", "BoltzTraP2, band interpolation and Boltzmann transport (18 atoms, 6 bands, 647 irreducible k-points): 12 s on 4 vCPUs (AMD EPYC).", "Together these used 14 vCPU-minutes."]}}